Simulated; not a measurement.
{"subject": "Diffusion of N along the coincidence interface of Cu(111) with N-terminated TiN(111)", "series": ["Solutes and the host's own atoms diffusing along the coincidence interface of Cu(111) with N-terminated TiN(111), in which the moving element changes", "Diffusion of N along interfaces of Cu (fcc), in which the liner or cap changes"], "method": "Plane-wave PAW r²SCAN, at a cutoff of 510 eV, with no spin–orbit coupling, zero-point energy, tunnelling or entropy. The periodic cell has 147 sites and one defect, 8.8 Å from its images. Its size is fixed, as are the atoms at its second interface, 14.0 Å away through the Cu and 8.9 Å on the other side. The perfect crystal's cell has 108 sites, and meshes that are about as dense. A learned potential proposed the defect's forms and the hops between them, some of several atoms at once, from 4.5 Å into the Cu, where heights are negative, to 1.0 Å beyond the interface. The guest wasn't tried on the sites of the TiN or inside that, where it may lie lower. An optimiser of ours then relaxed on r²SCAN's forces the forms that might be lowest, and the forms and saddles of the lowest routes, aiming at 0.03 eV/Å, on 6 k-points and with a Gaussian smearing of 0.25 eV. Those runs had no spin. Hops in which atoms pass from site to site in a ring round the cell were left out. Each relaxed hop was traced from end to end, in steps that move no atom by more than about 1 Å, so a short one may have no points but its ends and its top. No frequencies were calculated. Each energy is a single point on 36 k-points, with a search for lower electronic states, extrapolated from a smearing of 0.15 eV. There the program solves a few k-points and interpolates to the rest, and the search's trials take a coarser mesh. The other methods are such single points on r²SCAN's deciding structures, on 36 k-points, scaled to their own volume of Cu: PBEsol (480 eV, lengths × 0.9964) and RPBE (480 eV, lengths × 1.0269). Lengths, charges and moments are r²SCAN's. A route is a chain of hops that carries N on without end, at least partly along the named direction, and its migration barrier is its highest point over that defect's lowest form. Each activation energy counts from the lowest state in its own cell, so where the interface binds the mover it can have a higher one than the crystal and still carry more. An activation energy adds the cost of forming that defect from the lowest state of N in the same cell, with the host's atoms taken from or given to the perfect crystal. N was made to travel only as an interstitial.", "known_errors": "In random cases without a gap, a second search, twice as hard and on another potential, changed the easiest direction's value by 0.03 eV on average (2% of the mean value), and by over 0.1 eV in 4 of 32, and the other direction's by 0.02 eV on average (1% of the mean value), and by over 0.1 eV in 3 of 32. In tests, mostly of metals' grain boundaries, a new search in a cell of about twice the area changed the easiest direction's value by 0.15 eV on average (8% of the mean value), and by over 0.1 eV in 7 of 12, and the other direction's by 0.13 eV on average (6% of the mean value), and by over 0.1 eV in 3 of 11. One ordered boundary or interface at 0 K isn't a real one, which is more disordered and has many routes.", "lab_check": "This sort missed its lab check, of activation energies along wires' interfaces. Differences between liners or caps were off by 0.39 eV, or 128% of their measured size. Real liners and caps are often amorphous, and ours are crystals.", "clean_interface": {"method": "r²SCAN", "surface_cells_of_wire_and_partner": [4, 3], "angle_between_their_shortest_lattice_vectors_deg": 30.0, "wire_strain_percent": 0, "partner_principal_strains_percent": [-2.4, -2.4], "wire_thickness_A": 14.0, "partner_thickness_A": 8.9, "wire_atoms_in_a_full_layer": 12, "wire_atoms_added_at_the_interface": 0, "wires_outer_layers": [{"atoms": 12, "spacing_from_the_partners_first_layer_A": 1.69}], "pairs_across_the_interface": {"Cu-N": {"shortest_A": 1.9, "within_2.44_A": {"pairs_per_nm2": 31.6, "mean_A": 2.13}}, "Cu-Ti": {"shortest_A": 2.81, "within_3.5_A": {"pairs_per_nm2": 27.1, "mean_A": 3.06}}}, "work_of_separation_J_m2": 2.07, "work_of_parting_one_layer_within_the_wire_J_m2": 3.47, "found_by": "learned potentials' searches over translations and the number of the wire's atoms, with the lowest forms relaxed in r²SCAN. The orientation and termination were chosen, and the interface was kept sharp."}, "in_the_perfect_crystal": [{"defect": "N on a site", "searched": {"PET-MAD": {"starts": 5, "forms": 1}, "r²SCAN": {"forms": 1}}, "forms": [{"form": "A", "N": {"neighbours_A": {"Cu": [1.88, 1.89, 1.89, 1.89, 1.98]}, "next_atom_beyond_those_A": 3.03, "Voronoi_volume_A3": 9.6, "from_the_nearest_Cu_site_A": 1.63, "Bader_charge_e": -1.16}, "over_the_lowest_form_eV": {"r²SCAN": 0.0}}], "lowest_form_over_the_lowest_state_of_N_here_eV": {"r²SCAN": 0.8, "PBEsol": 0.87, "RPBE": 0.69}}, {"defect": "N as an interstitial", "searched": {"PET-MAD": {"starts": 23, "forms": 2, "paths": 8}, "r²SCAN": {"forms": 2, "paths": 1, "further_tops_looked_at": 3}}, "forms": [{"form": "A", "N": {"neighbours_A": {"Cu": [1.91, 1.91, 1.91, 1.91, 1.91, 1.92]}, "next_atom_beyond_those_A": 3.14, "Voronoi_volume_A3": 7.0, "Bader_charge_e": -1.26}, "over_the_lowest_form_eV": {"r²SCAN": 0.0}}, {"form": "B", "N": {"neighbours_A": {"Cu": [1.81, 1.81, 1.81, 1.82]}, "next_atom_beyond_those_A": 2.98, "Voronoi_volume_A3": 8.7, "Bader_charge_e": -1.09}, "over_the_lowest_form_eV": {"r²SCAN": 1.08}}], "lowest_form_over_the_lowest_state_of_N_here_eV": {"r²SCAN": 0.0, "PBEsol": 0.0, "RPBE": 0.0}, "main_hops": [{"hop": 1, "between_forms": ["A", "B"], "atoms_that_move_A": [["N", 1.55]], "N_at_the_top": {"neighbours_A": {"Cu": [1.81, 1.81, 1.81, 1.82]}, "next_atom_beyond_those_A": 2.98, "Voronoi_volume_A3": 8.7, "Bader_charge_e": -1.09}, "top": "Its higher end, as no barrier was found between the two.", "top_over_its_two_ends_eV": {"r²SCAN": [1.08, 0.0]}, "top_over_the_lowest_form_eV": {"r²SCAN": 1.08}}], "lowest_route_in_any_direction": {"hops_in_a_repeat": 2, "repeat_A": 2.53, "highest_hop": 1, "migration_barrier_eV": {"r²SCAN": 1.08, "PBEsol": 1.08, "RPBE": 0.86}}}], "at_the_interface": [{"defect": "N on a site", "searched": {"PET-MAD": {"starts": 20, "forms": 5}, "r²SCAN": {"forms": 1}}, "forms": [{"form": "A", "N": {"height_A": -1.85, "neighbours_A": {"Cu": [1.85, 1.88, 1.89, 1.9, 1.94]}, "next_atom_beyond_those_A": 2.96, "Voronoi_volume_A3": 9.3, "from_the_nearest_Cu_site_A": 1.71, "Bader_charge_e": -1.17}, "over_the_lowest_form_eV": {"r²SCAN": 0.0}}], "lowest_form_over_the_lowest_state_of_N_here_eV": {"r²SCAN": 0.16, "PBEsol": 0.31, "RPBE": 0.05}}, {"defect": "N as an interstitial", "searched": {"PET-MAD": {"starts": 81, "forms": 12, "paths": 52}, "r²SCAN": {"forms": 3, "paths": 4, "further_tops_looked_at": 4}}, "forms": [{"form": "A", "N": {"height_A": -1.8, "neighbours_A": {"Cu": [1.92, 1.92, 1.92, 1.94, 1.94, 1.94]}, "next_atom_beyond_those_A": 2.76, "Voronoi_volume_A3": 7.1, "Bader_charge_e": -1.25}, "over_the_lowest_form_eV": {"r²SCAN": 0.0}}, {"form": "B", "N": {"height_A": -3.94, "neighbours_A": {"Cu": [1.9, 1.91, 1.91, 1.91, 1.92, 1.92]}, "next_atom_beyond_those_A": 3.09, "Voronoi_volume_A3": 7.0, "Bader_charge_e": -1.26}, "over_the_lowest_form_eV": {"r²SCAN": 0.02}}, {"form": "C", "N": {"height_A": -1.86, "neighbours_A": {"Cu": [1.88, 1.9, 1.9, 1.92, 1.94, 1.95]}, "next_atom_beyond_those_A": 2.92, "Voronoi_volume_A3": 7.1, "Bader_charge_e": -1.26}, "over_the_lowest_form_eV": {"r²SCAN": 0.24}}], "lowest_form_over_the_lowest_state_of_N_here_eV": {"r²SCAN": 0.0, "PBEsol": 0.0, "RPBE": 0.0}, "main_hops": [{"hop": 1, "between_forms": ["A", "C"], "atoms_that_move_A": [["N", 2.57]], "N_at_the_top": {"height_A": -1.88, "neighbours_A": {"Cu": [1.85, 1.86, 1.9, 2.05, 2.09]}, "next_atom_beyond_those_A": 2.5, "Voronoi_volume_A3": 8.1, "Bader_charge_e": -1.17}, "top_over_its_two_ends_eV": {"r²SCAN": [0.95, 0.71]}, "top_over_the_lowest_form_eV": {"r²SCAN": 0.95}}, {"hop": 2, "between_forms": ["A", "C"], "atoms_that_move_A": [["N", 2.49]], "N_at_the_top": {"height_A": -1.93, "neighbours_A": {"Cu": [1.8, 1.81, 1.99, 2.03, 2.08, 2.12]}, "next_atom_beyond_those_A": 2.88, "Voronoi_volume_A3": 7.6, "Bader_charge_e": -1.21}, "top_over_its_two_ends_eV": {"r²SCAN": [1.02, 0.77]}, "top_over_the_lowest_form_eV": {"r²SCAN": 1.02}}], "lowest_route_along_[-101]": {"hops_in_a_repeat": 2, "repeat_A": {"[-101]": 2.53, "[1-21]": 4.38}, "highest_hop": 2, "migration_barrier_eV": {"r²SCAN": 1.02, "PBEsol": 1.03, "RPBE": 0.82}}, "lowest_route_along_[1-21]": {"hops_in_a_repeat": 2, "repeat_A": {"[-101]": 2.53, "[1-21]": 4.38}, "highest_hop": 2, "migration_barrier_eV": {"r²SCAN": 1.02, "PBEsol": 1.03, "RPBE": 0.82}}}], "result": {"in the perfect crystal": {"carried_in_r²SCAN_by": "N as an interstitial", "activation_energy_eV": {"r²SCAN": 1.08, "PBEsol": 1.08, "RPBE": 0.86}}, "along [-101]": {"carried_in_r²SCAN_by": "N as an interstitial", "activation_energy_eV": {"r²SCAN": 1.02, "PBEsol": 1.03, "RPBE": 0.82}}, "along [1-21]": {"carried_in_r²SCAN_by": "N as an interstitial", "activation_energy_eV": {"r²SCAN": 1.02, "PBEsol": 1.03, "RPBE": 0.82}}, "segregation_energy_eV_negative_if_bound": {"r²SCAN": -0.03, "PBEsol": -0.05, "RPBE": -0.11}, "easiest_top_over_the_lowest_state_in_the_perfect_crystal_eV": {"r²SCAN": 0.98, "PBEsol": 0.98, "RPBE": 0.71}, "easiest_direction_less_the_perfect_crystal_eV": {"r²SCAN": -0.06, "PBEsol": -0.05, "RPBE": -0.04}, "agreement": "In r²SCAN the activation energy is lower along the interface. In PBEsol and RPBE the difference is within 0.05 eV of zero. They span 0.02 eV, or 33% of the largest.", "with_the_segregation_energy_counted": {"about": "That difference plus the segregation energy is the change in the activation energy of the flux of N, while it's dilute and in equilibrium with the perfect crystal. A strongly bound one soon fills its sites, and then gains less.", "easiest_direction_less_the_perfect_crystal_eV": {"r²SCAN": -0.1, "PBEsol": -0.1, "RPBE": -0.15}, "agreement": "The methods agree on the sign. In r²SCAN, PBEsol and RPBE that flux has a lower activation energy along the interface. They span 0.05 eV, or 33% of the largest."}, "log10_rates": {"about": "The common logarithm of (kT/h) exp(−E/kT), per second, with that activation energy as E. The prefactor is assumed, and entropies and correlation are left out, so it may be off by a few powers of ten.", "at_100_C": {"easiest direction": {"r²SCAN": -0.9, "PBEsol": -1.0, "RPBE": 1.8, "spread": 2.8}, "perfect crystal": {"r²SCAN": -1.7, "PBEsol": -1.7, "RPBE": 1.3, "spread": 3.0}}, "at_400_C": {"easiest direction": {"r²SCAN": 5.5, "PBEsol": 5.4, "RPBE": 7.0, "spread": 1.6}, "perfect crystal": {"r²SCAN": 5.1, "PBEsol": 5.1, "RPBE": 6.7, "spread": 1.6}}}}, "structures": {"of": "N as an interstitial, at the interface, relaxed in r²SCAN", "cell_A": [[7.5849, 4.3791, 0.0], [-7.5849, 4.3791, 0.0], [0.0, 0.0, 22.9093]], "interface_at_z_A": 11.45, "symbols": "Cu Cu Cu Cu Ti Ti Ti N N N Cu Cu Cu Cu Ti Ti Ti N N N Cu Cu Cu Cu Ti Ti Ti N N N Cu Cu Cu Cu Cu Cu Cu Cu Cu Cu Cu Cu Cu Cu Cu Cu Cu Cu Cu Cu Cu Cu Cu Cu N N N Ti Ti Ti N N N Ti Ti Ti N N N Cu Cu Cu Cu Cu Cu Cu Cu Cu Cu Cu Cu Cu Cu Cu Cu Cu Cu Cu Cu Cu Cu Cu Cu N N N Ti Ti Ti N N N Ti Ti Ti N N N Cu Cu Cu Cu Cu Cu Cu Cu Cu Cu Cu Cu Cu Cu Cu Cu Cu Cu Cu Cu Cu Cu Cu Cu N N N Ti Ti Ti N N N Ti Ti Ti N N N N", "lowest_form_A": [[-0.0, 2.92, 21.28], [1.27, 0.71, 21.13], [3.8, 0.76, 21.13], [2.5, 2.93, 21.13], [1.69, 2.92, 18.44], [1.68, 0.01, 18.44], [4.21, 1.46, 18.44], [-0.0, 2.92, 19.38], [5.05, 0.01, 19.52], [2.52, 1.47, 19.52], [-2.53, 7.3, 21.28], [-1.26, 5.09, 21.13], [1.27, 5.14, 21.13], [-0.03, 7.31, 21.13], [-0.84, 7.3, 18.44], [-0.85, 4.39, 18.44], [1.68, 5.84, 18.44], [-2.53, 7.3, 19.38], [2.52, 4.38, 19.52], [-0.0, 5.84, 19.52], [2.52, 7.3, 21.28], [3.8, 5.09, 21.13], [6.33, 5.14, 21.13], [5.03, 7.31, 21.13], [4.22, 7.3, 18.44], [4.21, 4.39, 18.44], [6.73, 5.84, 18.44], [2.52, 7.3, 19.38], [7.58, 4.38, 19.52], [5.05, 5.84, 19.52], [1.26, 2.18, 0.3], [2.53, 0.02, 0.3], [5.05, 0.0, 0.26], [3.77, 2.2, 0.31], [2.52, 1.47, 2.36], [1.26, 3.65, 2.35], [-1.27, 3.66, 2.35], [-0.01, 1.46, 2.35], [1.26, 0.74, 4.4], [-0.0, 2.92, 4.4], [2.53, 2.93, 4.4], [3.8, 0.74, 4.4], [2.54, 0.02, 6.46], [1.28, 2.2, 6.46], [3.79, 2.2, 6.46], [5.05, 0.01, 6.45], [1.28, 3.66, 8.52], [2.55, 1.48, 8.56], [-0.01, 1.53, 8.46], [-1.28, 3.67, 8.52], [2.57, 2.95, 10.62], [3.81, 0.73, 10.62], [1.34, 0.82, 10.76], [-0.01, 2.94, 10.49], [0.0, 2.92, 12.4], [5.05, 0.0, 12.25], [2.51, 1.46, 12.25], [3.37, 0.01, 13.34], [0.83, 1.47, 13.39], [3.36, 2.93, 13.33], [1.69, 0.01, 14.68], [4.21, 1.46, 14.65], [1.69, 2.93, 14.67], [2.53, 1.47, 15.89], [-0.01, 2.94, 15.89], [5.05, 0.0, 15.88], [0.84, 1.47, 17.12], [3.36, 2.92, 17.12], [3.37, 0.01, 17.12], [-1.26, 6.56, 0.3], [0.0, 4.4, 0.31], [2.52, 4.38, 0.26], [1.25, 6.58, 0.3], [-0.0, 5.85, 2.36], [-1.26, 8.04, 2.35], [-3.8, 8.04, 2.35], [-2.53, 5.84, 2.35], [-1.26, 5.11, 4.4], [-2.53, 7.31, 4.4], [-0.0, 7.3, 4.4], [1.26, 5.11, 4.4], [0.0, 4.39, 6.46], [-1.27, 6.56, 6.46], [1.26, 6.56, 6.46], [2.52, 4.39, 6.45], [-1.32, 8.0, 8.46], [-0.0, 5.81, 8.56], [-2.54, 5.83, 8.52], [-3.81, 8.05, 8.52], [0.03, 7.2, 10.76], [1.26, 5.06, 10.62], [-1.28, 5.11, 10.62], [-2.54, 7.29, 10.49], [-2.53, 7.31, 12.4], [2.53, 4.38, 12.24], [0.0, 5.86, 12.25], [0.84, 4.39, 13.33], [-1.69, 5.84, 13.34], [0.84, 7.31, 13.39], [-0.85, 4.39, 14.65], [1.68, 5.84, 14.67], [-0.85, 7.3, 14.68], [-0.01, 5.84, 15.89], [-2.54, 7.3, 15.89], [2.52, 4.38, 15.9], [-1.69, 5.84, 17.12], [0.84, 7.3, 17.12], [0.84, 4.39, 17.12], [3.79, 6.56, 0.31], [5.06, 4.4, 0.3], [7.58, 4.38, 0.26], [6.3, 6.57, 0.31], [5.05, 5.84, 2.36], [3.79, 8.04, 2.35], [1.26, 8.04, 2.35], [2.52, 5.84, 2.35], [3.78, 5.12, 4.4], [2.52, 7.31, 4.4], [5.05, 7.31, 4.4], [6.32, 5.12, 4.4], [5.04, 4.4, 6.46], [3.79, 6.58, 6.46], [6.3, 6.59, 6.46], [7.58, 4.39, 6.43], [3.81, 8.04, 8.52], [5.02, 5.86, 8.56], [2.52, 5.83, 8.52], [1.32, 8.01, 8.46], [5.05, 7.33, 10.62], [6.2, 5.14, 10.75], [3.74, 5.15, 10.62], [2.54, 7.3, 10.49], [2.52, 7.3, 12.4], [7.58, 4.38, 12.41], [5.06, 5.83, 12.25], [5.9, 4.38, 13.39], [3.37, 5.84, 13.33], [5.89, 7.31, 13.34], [4.2, 4.39, 14.67], [6.73, 5.85, 14.68], [4.21, 7.3, 14.65], [5.05, 5.85, 15.89], [2.53, 7.3, 15.9], [7.58, 4.38, 15.91], [3.37, 5.84, 17.12], [5.89, 7.3, 17.12], [5.89, 4.39, 17.12], [-0.0, 0.01, 9.65]], "top_of_the_easiest_route_A": [[-0.0, 2.92, 21.28], [1.27, 0.71, 21.13], [3.8, 0.76, 21.13], [2.5, 2.93, 21.13], [1.69, 2.92, 18.44], [1.68, 0.01, 18.44], [4.21, 1.46, 18.44], [-0.0, 2.92, 19.38], [5.05, 0.01, 19.52], [2.52, 1.47, 19.52], [-2.53, 7.3, 21.28], [-1.26, 5.09, 21.13], [1.27, 5.14, 21.13], [-0.03, 7.31, 21.13], [-0.84, 7.3, 18.44], [-0.85, 4.39, 18.44], [1.68, 5.84, 18.44], [-2.53, 7.3, 19.38], [2.52, 4.38, 19.52], [-0.0, 5.84, 19.52], [2.52, 7.3, 21.28], [3.8, 5.09, 21.13], [6.33, 5.14, 21.13], [5.03, 7.31, 21.13], [4.22, 7.3, 18.44], [4.21, 4.39, 18.44], [6.73, 5.84, 18.44], [2.52, 7.3, 19.38], [7.58, 4.38, 19.52], [5.05, 5.84, 19.52], [1.26, 2.15, 0.3], [2.53, -0.0, 0.3], [5.05, -0.02, 0.26], [3.78, 2.17, 0.3], [2.52, 1.42, 2.35], [1.26, 3.59, 2.33], [-1.27, 3.61, 2.35], [-0.02, 1.42, 2.34], [1.26, 0.68, 4.37], [-0.01, 2.84, 4.4], [2.52, 2.85, 4.4], [3.81, 0.69, 4.38], [2.55, -0.05, 6.37], [1.25, 2.1, 6.48], [3.78, 2.11, 6.49], [5.06, -0.05, 6.44], [1.26, 3.6, 8.51], [2.52, 1.38, 8.62], [-0.04, 1.38, 8.59], [-1.28, 3.6, 8.5], [2.58, 3.15, 10.59], [3.81, 0.89, 10.72], [1.25, 1.15, 11.02], [-0.06, 3.1, 10.5], [0.02, 2.92, 12.4], [5.06, 0.02, 12.26], [2.54, 1.5, 12.38], [3.37, 0.02, 13.36], [0.84, 1.49, 13.48], [3.38, 2.95, 13.36], [1.68, 0.0, 14.69], [4.21, 1.47, 14.68], [1.69, 2.95, 14.69], [2.53, 1.47, 15.91], [-0.01, 2.94, 15.91], [5.06, 0.01, 15.89], [0.84, 1.47, 17.12], [3.37, 2.93, 17.12], [3.37, 0.01, 17.12], [-1.26, 6.54, 0.3], [-0.0, 4.37, 0.3], [2.52, 4.36, 0.26], [1.24, 6.55, 0.29], [-0.01, 5.8, 2.34], [-1.28, 8.0, 2.34], [-3.8, 7.99, 2.35], [-2.53, 5.8, 2.34], [-1.26, 5.06, 4.4], [-2.53, 7.25, 4.41], [-0.01, 7.24, 4.36], [1.26, 5.01, 4.34], [-0.01, 4.28, 6.44], [-1.26, 6.5, 6.46], [1.25, 6.39, 6.3], [2.52, 4.28, 6.44], [-1.32, 7.98, 8.45], [-0.04, 5.74, 8.53], [-2.55, 5.78, 8.56], [-3.81, 7.97, 8.5], [0.01, 7.47, 10.47], [1.22, 5.24, 10.65], [-1.26, 5.29, 10.65], [-2.52, 7.43, 10.49], [-2.53, 7.32, 12.4], [2.54, 4.4, 12.27], [-0.01, 5.86, 12.26], [0.85, 4.4, 13.33], [-1.68, 5.86, 13.35], [0.83, 7.32, 13.31], [-0.85, 4.39, 14.66], [1.68, 5.85, 14.66], [-0.84, 7.31, 14.67], [0.0, 5.85, 15.89], [-2.53, 7.31, 15.9], [2.52, 4.39, 15.9], [-1.69, 5.85, 17.12], [0.84, 7.3, 17.12], [0.84, 4.39, 17.12], [3.79, 6.54, 0.3], [5.05, 4.38, 0.3], [7.58, 4.36, 0.25], [6.3, 6.55, 0.3], [5.04, 5.81, 2.36], [3.8, 8.0, 2.34], [1.25, 7.99, 2.32], [2.52, 5.79, 2.32], [3.77, 5.06, 4.4], [2.53, 7.24, 4.35], [5.05, 7.25, 4.41], [6.3, 5.07, 4.38], [5.03, 4.34, 6.45], [3.77, 6.5, 6.46], [6.3, 6.5, 6.49], [7.55, 4.32, 6.37], [3.83, 7.98, 8.46], [5.04, 5.8, 8.59], [2.54, 5.72, 8.53], [1.27, 7.73, 8.15], [5.04, 7.47, 10.6], [6.24, 5.24, 10.7], [3.76, 5.31, 10.65], [2.48, 7.47, 10.42], [2.52, 7.33, 12.36], [7.57, 4.41, 12.31], [5.04, 5.86, 12.28], [5.91, 4.4, 13.34], [3.36, 5.87, 13.35], [5.89, 7.32, 13.32], [4.21, 4.4, 14.68], [6.73, 5.86, 14.68], [4.22, 7.31, 14.67], [5.06, 5.85, 15.9], [2.52, 7.31, 15.89], [7.58, 4.38, 15.91], [3.37, 5.85, 17.12], [5.89, 7.31, 17.13], [5.89, 4.39, 17.12], [1.19, 0.14, 9.52]]}, "run_times": ["search for forms and paths on the learned potential PET-MAD, 15 runs (108 to 148 atoms): 3 to 458 s each on 8 vCPUs (AMD EPYC, Intel Xeon).", "search for forms and paths on the learned potential PET-MAD (148 atoms): 1,512 s on 16 vCPUs (AMD EPYC).", "force constants on the learned potential PET-MAD, from which DFT's optimiser starts, 6 runs (147 to 148 atoms): 54 to 79 s each on 8 vCPUs (AMD EPYC, Intel Xeon).", "r²SCAN relaxations of forms, paths and saddles in the DFT code, 9 runs (147 to 148 atoms): 11 to 57 s each on one H100.", "r²SCAN single point, with a search for lower electronic states, in the DFT code, 11 runs (108 to 148 atoms): 39 to 62 s each on one H100.", "PBEsol stresses of the perfect crystal, for its lattice, in the DFT code (1 atoms): 4 s on 16 vCPUs (AMD EPYC).", "PBEsol single point, with a search for lower electronic states, in the DFT code, 9 runs (108 to 148 atoms): 23 to 33 s each on one H100.", "RPBE stresses of the perfect crystal, for its lattice, in the DFT code (1 atoms): 5 s on 16 vCPUs (AMD EPYC).", "RPBE single point, with a search for lower electronic states, in the DFT code, 9 runs (108 to 148 atoms): 25 to 43 s each on one H100.", "r²SCAN relaxations of forms, paths and saddles in the DFT code, 5 runs (108 to 109 atoms): 190 to 2,265 s each on 8 vCPUs (AMD EPYC 9755).", "r²SCAN single point, with a search for lower electronic states, in the DFT code (108 atoms): 481 s on 16 vCPUs (AMD EPYC)."]}